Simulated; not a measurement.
{"formula": "Ba4LaRu3O12", "space_group": "Cm", "property": "effective masses", "method": {"name": "r²SCAN without spin–orbit coupling or phonons, as the bare bands' conductivity masses, averaged over each edge's carriers at 300 K", "program": "The DFT code and BoltzTraP2 26.3.1"}, "notes": ["A carrier's mass is the harmonic mean over directions.", "The distance to the next band is the least at one k-point, among the states within 0.1 eV of the edge.", "The moments are held in their order, which a real crystal may have lost at 300 K. Another order, even of nearly the same energy, can halve or double a heavy mass.", "Values are capped at 50 mₑ. A heavier mass is only rough, and the interpolation's noise can make it far too light.", "The remaining notes are on the crystal's structure and ground state.", "The crystal's structure is within 0.1 Å of space group C2/m.", "r²SCAN can choose the wrong magnetic order, or give one to a crystal that really has none."], "caution": "Some of these results are doubtful; see the notes after them.", "structure": {"cell": {"a": 10.336, "b": 5.917, "c": 10.476, "beta": 107.95}, "sites": [["Ba", "2a", 0, 0, 0], ["Ba", "2a", 0.1516, 0, 0.4366], ["Ba", "2a", 0.4089, 0, 0.2294], ["Ba", "2a", 0.5641, 0, 0.6689], ["La", "2a", 0.2819, 0, 0.8345], ["Ru", "2a", 0.6879, 0, 0.0814], ["Ru", "2a", 0.7809, 0, 0.333], ["Ru", "2a", 0.8761, 0, 0.5871], ["O", "2a", 0.0688, 0, 0.6703], ["O", "2a", 0.4951, 0, 0.9989], ["O", "2a", 0.6772, 0, 0.4716], ["O", "2a", 0.8869, 0, 0.1966], ["O", "4b", 0.1625, 0.2635, 0.2163], ["O", "4b", 0.217, 0.2687, 0.9659], ["O", "4b", 0.3473, 0.2685, 0.7018], ["O", "4b", 0.402, 0.2685, 0.4513]], "relaxed_in": "r²SCAN", "starting_structure": "a guess, made by putting other elements into another crystal's structure, and relaxing or resizing it with learned potentials"}, "values": {"electron_mass_mₑ": 11, "electron_masses_by_direction_mₑ": {"along b": 4.0, "at 5° from the normal to the ab plane": 36, "at 5° from a": "over 50"}, "electron_density_of_states_mass_mₑ": 8.5, "effective_density_of_conduction_states_at_300_K_per_cm3": 6.3e+20, "distance_to_the_next_conduction_band_of_its_spin_eV": 0.01, "hole_mass_mₑ": 26, "hole_masses_by_direction_mₑ": {"along b": 11, "at 4° from [101]": "over 50", "at 4° from [10−1]": "over 50"}, "hole_density_of_states_mass_mₑ": 10, "effective_density_of_valence_states_at_300_K_per_cm3": 8.5e+20, "distance_to_the_next_valence_band_of_its_spin_eV": 0.24}, "ground_state": {"method": "r²SCAN", "program": "dft", "energy_above_hull_meV_per_atom": 5, "magnetic_order": "antiferromagnetic", "kind_of_order_is_decided_in_this_method": false}, "notes_on_the_results": {"notes": ["Electrons: 4.04 mₑ along b, 36.5 at 5° from the normal to the ab plane and 120 at 5° from a, with a harmonic mean of 10.6. Their density-of-states mass, with all bands and valleys, is 8.54 mₑ. At the edge's own wavevector, the next band of its spin lies 0.07 eV higher. Among the states within 0.1 eV of the edge, that vertical distance falls to about 0.01 eV.", "Holes: 10.9 mₑ along b, 58 at 4° from [101] and 200 at 4° from [10−1], with a harmonic mean of 26.3. Their density-of-states mass, with all bands and valleys, is 10.4 mₑ. At the edge's own wavevector, the next band of its spin lies 0.31 eV lower. Among the states within 0.1 eV of the edge, that vertical distance falls to about 0.24 eV.", "The gap of these bands, 0.46 eV, is well under HSE06's, 1.64, but HSE06 can overstate the gaps of such compounds, so either may be the nearer.", "The real crystal may be a metal, without these band edges.", "The magnetic cell is twice as large as the crystal's primitive cell. That folds the bands, so the next band can be the same one, brought from another wavevector.", "The remaining notes are on the crystal's structure and ground state.", "The crystal's relaxation began in space group R-3m with 20 atoms in the primitive cell, and didn't keep that symmetry.", "The magnetic order is undecided, since the lowest states are too close to rank with confidence.", "The gap depends on the order: in r²SCAN and on the same k-points, another state, with a net moment of 1.0 μB per formula unit, has a gap that is 0.07 eV narrower.", "Without a U, the gap in r²SCAN of a compound with moments on an open d shell can be several times too narrow.", "The ground state leaves out spin–orbit coupling, which is strong on Ru, and can change or remove the moments, and with them the order and any gap."], "on_the_method": {"known_error": "We have no test on magnets or on bands as narrow as its electrons' and holes', whose masses depend strongly on the functional, and whose real carriers often hop as small polarons."}}, "run_times": {"this_property": ["r²SCAN single point with band energies, 5 runs (40 atoms, 72 k-points, spin-polarised): from 43 s (bands at 1 k-point) to 8.0 min (bands at 320 k-points) on 16 vCPUs (AMD EPYC), summing to 20 min.", "BoltzTraP2, band interpolation and Boltzmann transport (40 atoms, 18 bands, 138 irreducible k-points): 4 s on 4 vCPUs (AMD EPYC).", "Together these used 5.4 vCPU-hours."]}}